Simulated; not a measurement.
{"series": "added O, on bare cubic TaN(100)", "what_changes": "the coverage", "about": "These values are gathered from the members' own records, and the series may have further members that aren't given here. A pair of members is compared in the methods that have both. The methods disagree on it if two put it in opposite orders, each by more than any stated margin, and it's otherwise too close to tell if one is within that margin. Signs are counted likewise. A percentage is null where the mean size is within the margin. Agreement between methods doesn't show that they're right.", "quantities": [{"quantity": "the mean energy of 1/2 O₂(g) → O(surface), in eV", "methods_and_checks": ["r²SCAN+rVV10, on the lowest structures that a search on learned potentials and DFT's relaxations found. A mean or a change counts from the starting surface. RPBE and rev-vdW-DF2 are single points on the r²SCAN+rVV10 structures and lattice, and of those only rev-vdW-DF2 has dispersion. The cell keeps the untreated lattice, so a modified layer can be strained. Energies have no zero-point, thermal or spin–orbit terms, and none is a barrier. These values haven't been checked against measurements. "], "members": [{"member": "1.3 per nm², or 1/8 for each (1×1) cell of the unreconstructed face", "note": "Back bonds broken in the cell: 1. Added atoms that lie beneath a neighbour: 0. Its own record lists a doubt.", "r²SCAN+rVV10": -4.0, "RPBE": -3.59, "rev-vdW-DF2": -3.78}, {"member": "2.6 per nm², or 1/4 for each (1×1) cell of the unreconstructed face", "note": "Back bonds broken in the cell: 2. Added atoms that lie beneath a neighbour: 0. Its own record lists a doubt.", "r²SCAN+rVV10": -4.04, "RPBE": -3.6, "rev-vdW-DF2": -3.81}, {"member": "5.2 per nm², or 1/2 for each (1×1) cell of the unreconstructed face", "note": "Back bonds broken in the cell: 16. Added atoms that lie beneath a neighbour: 0. Atoms other than H, N, O, S and halogens that lie over 1.2 Å from the starting places that they best match: 4 Ta (up to 1.9 Å). New bonds among the surface's own atoms: 2 Ta–N. Its own record lists a doubt.", "r²SCAN+rVV10": -4.38, "RPBE": -3.83, "rev-vdW-DF2": -3.97}, {"member": "7.8 per nm², or 3/4 for each (1×1) cell of the unreconstructed face", "note": "Back bonds broken in the cell: 11. Added atoms that lie beneath a neighbour: 0. Atoms other than H, N, O, S and halogens that lie over 1.2 Å from the starting places that they best match: 3 Ta (up to 2.9 Å; 2 lifted by over 1.5 Å, and at most 2.0). Its own record lists a doubt.", "r²SCAN+rVV10": -4.41, "RPBE": -3.86, "rev-vdW-DF2": -4.13}, {"member": "10.4 per nm², or 1 for each (1×1) cell of the unreconstructed face", "note": "Back bonds broken in the cell: 20. Added atoms that lie beneath a neighbour: 0. Atoms other than H, N, O, S and halogens that lie over 1.2 Å from the starting places that they best match: 4 Ta (up to 2.3 Å; 2 lifted by over 1.5 Å, and at most 1.5). New bonds among the surface's own atoms: 4 Ta–N. Its own record lists a doubt.", "r²SCAN+rVV10": -4.56, "RPBE": -3.97, "rev-vdW-DF2": -4.21}, {"member": "15.6 per nm², or 3/2 for each (1×1) cell of the unreconstructed face", "note": "Back bonds broken in the cell: 20. Added atoms that lie beneath a neighbour: 1. Atoms other than H, N, O, S and halogens that lie over 1.2 Å from the starting places that they best match: 6 Ta (up to 2.0 Å). New bonds among the surface's own atoms: 8 Ta–N. Its own record lists a doubt.", "r²SCAN+rVV10": -4.37, "RPBE": -3.66, "rev-vdW-DF2": -4.06}, {"member": "20.8 per nm², or 2 for each (1×1) cell of the unreconstructed face", "note": "Back bonds broken in the cell: 30. Added atoms that lie beneath a neighbour: 8. Atoms other than H, N, O, S and halogens that lie over 1.2 Å from the starting places that they best match: 8 Ta (up to 6.0 Å; 8 lifted by over 1.5 Å, and at most 5.6). With so many moved, another matching of the atoms could give far fewer broken and new bonds. The added atoms have parted a group of 32 of its own atoms from the rest, so which atom came from where is unsure. Its own record lists a doubt.", "r²SCAN+rVV10": -4.39, "RPBE": -3.88, "rev-vdW-DF2": -4.11}], "agreement": {"margin": 0.03, "all methods": {"on_each_member's_sign": {"agree": 7, "disagree": 0}, "on_each_pair's_order": {"agree": 15, "disagree": 1, "too_close_to_tell": 5}}, "RPBE against r²SCAN+rVV10": {"on_each_member's_sign": {"agree": 7, "disagree": 0}, "on_each_pair's_order": {"agree": 15, "disagree": 0, "too_close_to_tell": 6}, "mean_difference": 0.537, "mean_absolute_difference_as_percent_of_the_mean_size": 12.5, "mean_absolute_difference_in_changes_between_members_as_percent_of_their_mean_size": 50.8}, "rev-vdW-DF2 against r²SCAN+rVV10": {"on_each_member's_sign": {"agree": 7, "disagree": 0}, "on_each_pair's_order": {"agree": 15, "disagree": 0, "too_close_to_tell": 6}, "mean_difference": 0.297, "mean_absolute_difference_as_percent_of_the_mean_size": 6.9, "mean_absolute_difference_in_changes_between_members_as_percent_of_their_mean_size": 34.4}}}, {"quantity": "the change of the work function, in eV", "methods_and_checks": ["r²SCAN+rVV10, on the lowest structures that a search on learned potentials and DFT's relaxations found. A mean or a change counts from the starting surface. RPBE and rev-vdW-DF2 are single points on the r²SCAN+rVV10 structures and lattice, and of those only rev-vdW-DF2 has dispersion. The cell keeps the untreated lattice, so a modified layer can be strained. Energies have no zero-point, thermal or spin–orbit terms, and none is a barrier. These values haven't been checked against measurements. A rebuilt layer's shift of levels depends on the structure that its search ended in, which all the methods share. In 76 such layers a second search moved it by a mean 22% (0.24 eV) in r²SCAN+rVV10, and by up to 2 eV, with a change of sign. It moved 78 plain overlayers' shifts by a mean 4%, and seven of those by 0.05 to 0.5 eV."], "members": [{"member": "1.3 per nm², or 1/8 for each (1×1) cell of the unreconstructed face", "note": "Its own record lists a doubt.", "r²SCAN+rVV10": 0.85, "RPBE": 0.85, "rev-vdW-DF2": 0.79}, {"member": "2.6 per nm², or 1/4 for each (1×1) cell of the unreconstructed face", "note": "Its own record lists a doubt.", "r²SCAN+rVV10": 1.67, "RPBE": 1.65, "rev-vdW-DF2": 1.55}, {"member": "5.2 per nm², or 1/2 for each (1×1) cell of the unreconstructed face", "note": "Its own record lists a doubt.", "RPBE": 1.31, "rev-vdW-DF2": 1.19}, {"member": "7.8 per nm², or 3/4 for each (1×1) cell of the unreconstructed face", "note": "Its own record lists a doubt.", "r²SCAN+rVV10": 1.14, "RPBE": 1.12, "rev-vdW-DF2": 1.0}, {"member": "10.4 per nm², or 1 for each (1×1) cell of the unreconstructed face", "note": "Its own record lists a doubt.", "r²SCAN+rVV10": 2.01, "RPBE": 1.92, "rev-vdW-DF2": 1.79}, {"member": "15.6 per nm², or 3/2 for each (1×1) cell of the unreconstructed face", "note": "Its own record lists a doubt.", "r²SCAN+rVV10": 2.9, "RPBE": 2.7, "rev-vdW-DF2": 2.58}, {"member": "20.8 per nm², or 2 for each (1×1) cell of the unreconstructed face", "note": "Its own record lists a doubt.", "r²SCAN+rVV10": 1.2, "RPBE": 1.2, "rev-vdW-DF2": 1.06}]}, {"quantity": "the energy to take off TaO(g), in eV", "methods_and_checks": ["r²SCAN+rVV10. Each value is one local removal from the lowest structure that a search found, with ligands from within 5 Å. What stays behind was only relaxed, so a value is an upper bound, and can jump by several eV between members with the atom that was within reach and how well its hole heals. All the methods share those structures, so their agreement doesn't make such a jump a trend in etching. None has been checked against a measurement. RPBE and rev-vdW-DF2 are single points on the r²SCAN+rVV10 structures and lattice, and of those only rev-vdW-DF2 has dispersion. The cell keeps the untreated lattice, so a modified layer can be strained. Energies have no zero-point, thermal or spin–orbit terms, and none is a barrier."], "members": [{"member": "1.3 per nm², or 1/8 for each (1×1) cell of the unreconstructed face", "note": "Bonds cut: 4 Ta–N. It had 1 of its 1 ligand already. Its own record lists a doubt.", "r²SCAN+rVV10": 7.48, "RPBE": 6.02, "rev-vdW-DF2": 7.22}, {"member": "2.6 per nm², or 1/4 for each (1×1) cell of the unreconstructed face", "note": "Bonds cut: 4 Ta–N. It had 1 of its 1 ligand already. Its own record lists a doubt.", "r²SCAN+rVV10": 7.08, "RPBE": 5.57, "rev-vdW-DF2": 6.84}], "agreement": {"margin": 0.03, "all methods": {"on_each_member's_sign": {"agree": 2, "disagree": 0}, "on_each_pair's_order": {"agree": 1, "disagree": 0}}, "RPBE against r²SCAN+rVV10": {"on_each_member's_sign": {"agree": 2, "disagree": 0}, "on_each_pair's_order": {"agree": 1, "disagree": 0}, "mean_difference": -1.49, "mean_absolute_difference_as_percent_of_the_mean_size": 20.4, "mean_absolute_difference_in_changes_between_members_as_percent_of_their_mean_size": 12.5}, "rev-vdW-DF2 against r²SCAN+rVV10": {"on_each_member's_sign": {"agree": 2, "disagree": 0}, "on_each_pair's_order": {"agree": 1, "disagree": 0}, "mean_difference": -0.25, "mean_absolute_difference_as_percent_of_the_mean_size": 3.4, "mean_absolute_difference_in_changes_between_members_as_percent_of_their_mean_size": 5.0}}}, {"quantity": "the energy to take off NO(g), in eV", "methods_and_checks": ["r²SCAN+rVV10. Each value is one local removal from the lowest structure that a search found, with ligands from within 5 Å. What stays behind was only relaxed, so a value is an upper bound, and can jump by several eV between members with the atom that was within reach and how well its hole heals. All the methods share those structures, so their agreement doesn't make such a jump a trend in etching. None has been checked against a measurement. RPBE and rev-vdW-DF2 are single points on the r²SCAN+rVV10 structures and lattice, and of those only rev-vdW-DF2 has dispersion. The cell keeps the untreated lattice, so a modified layer can be strained. Energies have no zero-point, thermal or spin–orbit terms, and none is a barrier."], "members": [{"member": "1.3 per nm², or 1/8 for each (1×1) cell of the unreconstructed face", "note": "Bonds cut: 5 Ta–N and 1 Ta–O. It had none of its 1 ligand, and took 1 from other atoms. Its own record lists a doubt.", "r²SCAN+rVV10": 7.87, "RPBE": 6.6, "rev-vdW-DF2": 7.44}, {"member": "2.6 per nm², or 1/4 for each (1×1) cell of the unreconstructed face", "note": "Bonds cut: 5 Ta–N and 1 Ta–O. It had none of its 1 ligand, and took 1 from other atoms. With the rest in its lowest known form it would be 6.24 eV in r²SCAN+rVV10, by a run with a doubt. Its own record lists a doubt.", "r²SCAN+rVV10": 7.79, "RPBE": 6.52, "rev-vdW-DF2": 7.39}, {"member": "5.2 per nm², or 1/2 for each (1×1) cell of the unreconstructed face", "note": "Bonds cut: 3 Ta–N and 2 Ta–O. It had none of its 1 ligand, and took 1 from other atoms. Its own record lists a doubt.", "r²SCAN+rVV10": 8.79, "RPBE": 7.33, "rev-vdW-DF2": 8.35}, {"member": "7.8 per nm², or 3/4 for each (1×1) cell of the unreconstructed face", "note": "Bonds cut: 4 Ta–N and 2 Ta–O. It had none of its 1 ligand, and took 1 from other atoms. Its own record lists a doubt.", "r²SCAN+rVV10": 9.53, "RPBE": 8.1, "rev-vdW-DF2": 9.06}, {"member": "10.4 per nm², or 1 for each (1×1) cell of the unreconstructed face", "note": "Bonds cut: 5 Ta–N and 3 Ta–O. It had none of its 1 ligand, and took 1 from other atoms. Its own record lists a doubt.", "r²SCAN+rVV10": 8.36, "RPBE": 7.16, "rev-vdW-DF2": 7.83}, {"member": "15.6 per nm², or 3/2 for each (1×1) cell of the unreconstructed face", "note": "Bonds cut: 5 Ta–N and 3 Ta–O. It had none of its 1 ligand, and took 1 from other atoms. Its own record lists a doubt.", "r²SCAN+rVV10": 7.54, "RPBE": 5.68, "rev-vdW-DF2": 7.04}, {"member": "20.8 per nm², or 2 for each (1×1) cell of the unreconstructed face", "note": "Bonds cut: 4 Ta–N and 2 Ta–O. It had none of its 1 ligand, and took 1 from other atoms. Its own record lists a doubt.", "r²SCAN+rVV10": 8.95, "RPBE": 7.43, "rev-vdW-DF2": 8.25}], "agreement": {"margin": 0.03, "all methods": {"on_each_member's_sign": {"agree": 7, "disagree": 0}, "on_each_pair's_order": {"agree": 20, "disagree": 1}}, "RPBE against r²SCAN+rVV10": {"on_each_member's_sign": {"agree": 7, "disagree": 0}, "on_each_pair's_order": {"agree": 21, "disagree": 0}, "mean_difference": -1.43, "mean_absolute_difference_as_percent_of_the_mean_size": 17.0, "mean_absolute_difference_in_changes_between_members_as_percent_of_their_mean_size": 29.0}, "rev-vdW-DF2 against r²SCAN+rVV10": {"on_each_member's_sign": {"agree": 7, "disagree": 0}, "on_each_pair's_order": {"agree": 20, "disagree": 1}, "mean_difference": -0.496, "mean_absolute_difference_as_percent_of_the_mean_size": 5.9, "mean_absolute_difference_in_changes_between_members_as_percent_of_their_mean_size": 12.6}}}, {"quantity": "the energy to take off TaO₂(g), in eV", "methods_and_checks": ["r²SCAN+rVV10. Each value is one local removal from the lowest structure that a search found, with ligands from within 5 Å. What stays behind was only relaxed, so a value is an upper bound, and can jump by several eV between members with the atom that was within reach and how well its hole heals. All the methods share those structures, so their agreement doesn't make such a jump a trend in etching. None has been checked against a measurement. RPBE and rev-vdW-DF2 are single points on the r²SCAN+rVV10 structures and lattice, and of those only rev-vdW-DF2 has dispersion. The cell keeps the untreated lattice, so a modified layer can be strained. Energies have no zero-point, thermal or spin–orbit terms, and none is a barrier."], "members": [{"member": "2.6 per nm², or 1/4 for each (1×1) cell of the unreconstructed face", "note": "Bonds cut: 4 Ta–N and 1 Ta–O. It had 1 of its 2 ligands, and took 1 from other atoms. Its own record lists a doubt.", "r²SCAN+rVV10": 7.02, "RPBE": 5.26, "rev-vdW-DF2": 6.48}, {"member": "5.2 per nm², or 1/2 for each (1×1) cell of the unreconstructed face", "note": "Bonds cut: 2 Ta–N and 2 Ta–O. It had 2 of its 2 ligands already. Its own record lists a doubt.", "r²SCAN+rVV10": 9.54, "RPBE": 7.24, "rev-vdW-DF2": 8.75}, {"member": "7.8 per nm², or 3/4 for each (1×1) cell of the unreconstructed face", "note": "Bonds cut: 1 Ta–N and 4 Ta–O. It had 2 of its 2 ligands already. Its own record lists a doubt.", "r²SCAN+rVV10": 8.77, "RPBE": 6.42, "rev-vdW-DF2": 8.15}, {"member": "10.4 per nm², or 1 for each (1×1) cell of the unreconstructed face", "note": "Bonds cut: 3 Ta–N and 3 Ta–O. It had 2 of its 2 ligands already. With the rest in its lowest known form it would be 9.03 eV in r²SCAN+rVV10, by a run with a doubt. Its own record lists a doubt.", "r²SCAN+rVV10": 9.37, "RPBE": 6.91, "rev-vdW-DF2": 8.62}, {"member": "15.6 per nm², or 3/2 for each (1×1) cell of the unreconstructed face", "note": "Bonds cut: 4 Ta–N and 3 Ta–O. It had 2 of its 2 ligands already. Its own record lists a doubt.", "r²SCAN+rVV10": 8.56, "RPBE": 5.73, "rev-vdW-DF2": 7.76}, {"member": "20.8 per nm², or 2 for each (1×1) cell of the unreconstructed face", "note": "Bonds cut: 1 Ta–N and 4 Ta–O. It had 2 of its 2 ligands already. Its own record lists a doubt.", "r²SCAN+rVV10": 9.67, "RPBE": 7.18, "rev-vdW-DF2": 8.84}], "agreement": {"margin": 0.03, "all methods": {"on_each_member's_sign": {"agree": 6, "disagree": 0}, "on_each_pair's_order": {"agree": 14, "disagree": 1}}, "RPBE against r²SCAN+rVV10": {"on_each_member's_sign": {"agree": 6, "disagree": 0}, "on_each_pair's_order": {"agree": 14, "disagree": 1}, "mean_difference": -2.36, "mean_absolute_difference_as_percent_of_the_mean_size": 26.8, "mean_absolute_difference_in_changes_between_members_as_percent_of_their_mean_size": 35.9}, "rev-vdW-DF2 against r²SCAN+rVV10": {"on_each_member's_sign": {"agree": 6, "disagree": 0}, "on_each_pair's_order": {"agree": 15, "disagree": 0}, "mean_difference": -0.722, "mean_absolute_difference_as_percent_of_the_mean_size": 8.2, "mean_absolute_difference_in_changes_between_members_as_percent_of_their_mean_size": 12.1}}}, {"quantity": "the energy to take off Ta(g), in eV", "methods_and_checks": ["r²SCAN+rVV10. Each value is one local removal from the lowest structure that a search found, with ligands from within 5 Å. What stays behind was only relaxed, so a value is an upper bound, and can jump by several eV between members with the atom that was within reach and how well its hole heals. All the methods share those structures, so their agreement doesn't make such a jump a trend in etching. None has been checked against a measurement. RPBE and rev-vdW-DF2 are single points on the r²SCAN+rVV10 structures and lattice, and of those only rev-vdW-DF2 has dispersion. The cell keeps the untreated lattice, so a modified layer can be strained. Energies have no zero-point, thermal or spin–orbit terms, and none is a barrier."], "members": [{"member": "5.2 per nm², or 1/2 for each (1×1) cell of the unreconstructed face", "note": "Bonds cut: 2 Ta–N and 2 Ta–O. With the rest in its lowest known form it would be 9.95 eV in r²SCAN+rVV10, by a run with a doubt. Its own record lists a doubt.", "r²SCAN+rVV10": 11.42, "RPBE": 9.6, "rev-vdW-DF2": 11.2}, {"member": "7.8 per nm², or 3/4 for each (1×1) cell of the unreconstructed face", "note": "Bonds cut: 5 Ta–N and 1 Ta–O. With the rest in its lowest known form it would be 9.11 eV in r²SCAN+rVV10, by a run with a doubt. Its own record lists a doubt.", "r²SCAN+rVV10": 9.91, "RPBE": 8.52, "rev-vdW-DF2": 10.12}, {"member": "10.4 per nm², or 1 for each (1×1) cell of the unreconstructed face", "note": "Bonds cut: 3 Ta–N and 2 Ta–O. Its own record lists a doubt.", "r²SCAN+rVV10": 10.37, "RPBE": 8.79, "rev-vdW-DF2": 10.18}, {"member": "15.6 per nm², or 3/2 for each (1×1) cell of the unreconstructed face", "note": "Bonds cut: 4 Ta–N and 4 Ta–O. Its own record lists a doubt.", "r²SCAN+rVV10": 14.56, "RPBE": 12.41, "rev-vdW-DF2": 14.2}, {"member": "20.8 per nm², or 2 for each (1×1) cell of the unreconstructed face", "note": "Bonds cut: 2 Ta–N and 2 Ta–O. Its own record lists a doubt.", "r²SCAN+rVV10": 10.94, "RPBE": 9.81, "rev-vdW-DF2": 10.95}], "agreement": {"margin": 0.03, "all methods": {"on_each_member's_sign": {"agree": 5, "disagree": 0}, "on_each_pair's_order": {"agree": 9, "disagree": 1}}, "RPBE against r²SCAN+rVV10": {"on_each_member's_sign": {"agree": 5, "disagree": 0}, "on_each_pair's_order": {"agree": 9, "disagree": 1}, "mean_difference": -1.61, "mean_absolute_difference_as_percent_of_the_mean_size": 14.1, "mean_absolute_difference_in_changes_between_members_as_percent_of_their_mean_size": 23.9}, "rev-vdW-DF2 against r²SCAN+rVV10": {"on_each_member's_sign": {"agree": 5, "disagree": 0}, "on_each_pair's_order": {"agree": 10, "disagree": 0}, "mean_difference": -0.11, "mean_absolute_difference_as_percent_of_the_mean_size": 1.7, "mean_absolute_difference_in_changes_between_members_as_percent_of_their_mean_size": 13.2}}}]}